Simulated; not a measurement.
{"material": "amorphous Al₅₁Si₄₉ oxynitride with 34% N", "family": "silicate, aluminate and oxynitride glasses", "design": {"Al": 51, "Mg": 0, "Sr": 0, "La": 0, "Y": 0, "Sc": 0, "Ta": 0, "Ti": 0, "nitrogen": 34}, "nominal_atomic_percent": {"Al": 20.47, "Si": 19.67, "O": 39.51, "N": 20.35}, "method": "One small cell of this glass, which a learned potential quenched from the melt. r²SCAN in the DFT code relaxed the atoms without spin, in a cell whose volume the potential had set, and HSE06 was run on the result. A gap lies between a cell's highest filled and lowest empty levels at Γ, so tail and defect states count. The formation energy is from the elements' crystals and O₂ and N₂ molecules, with no correction. The quench is many orders of magnitude faster than any real melt's, and the glass has no hydrogen or pores, so a deposited film may be denser or lighter. This composition may crystallise, unmix or lose nitrogen when it is really melted.", "check_against_measurements": "None of these values has been checked against measurements.", "atoms_in_the_cell": {"Al": 16, "N": 16, "O": 32, "Si": 16}, "shows_crystalline_order": false, "formation_energy_ev_per_atom": -2.323, "r2scan_gap_ev": 3.985, "hse06_gap_ev": 4.933, "relaxation": {"converged": true, "steps": 5, "energy_change_ev": -0.07, "largest_force_left_ev_per_angstrom": 0.059}, "structure_from_the_learned_potential": {"cubic_cell_side_angstrom": 9.84, "positions_angstrom": {"Al": [[9.671, 9.648, 2.501], [5.411, 2.425, 6.647], [1.54, 6.779, 7.42], [0.878, 2.699, 9.541], [5.773, 7.414, 3.163], [3.335, 5.423, 2.778], [9.515, 1.424, 7.473], [2.66, 1.532, 8.072], [4.671, 9.451, 8.484], [1.548, 9.34, 9.259], [7.43, 6.531, 8.694], [1.616, 9.45, 5.973], [7.549, 0.542, 5.287], [3.808, 8.095, 1.219], [1.637, 5.908, 0.514], [8.039, 9.218, 8.252]], "N": [[8.158, 4.971, 9.43], [8.018, 7.954, 9.748], [1.294, 2.642, 7.657], [8.377, 1.825, 4.215], [6.969, 4.369, 4.516], [9.816, 6.426, 1.626], [0.894, 4.244, 0.577], [1.057, 1.056, 3.205], [3.078, 0.003, 4.958], [1.05, 7.234, 9.141], [5.574, 8.164, 1.529], [9.214, 6.231, 4.614], [4.461, 1.43, 7.955], [6.503, 2.952, 8.111], [8.476, 4.202, 2.529], [6.374, 0.129, 9.323]], "O": [[0.434, 8.319, 3.498], [3.832, 3.844, 2.406], [0.963, 5.274, 6.897], [8.176, 8.787, 5.049], [0.784, 3.299, 5.028], [2.285, 9.7, 7.564], [4.748, 5.893, 3.771], [8.963, 2.339, 9.178], [5.469, 8.545, 4.395], [2.829, 8.826, 2.432], [1.929, 1.289, 9.708], [0.389, 0.879, 5.812], [3.263, 6.691, 7.256], [3.408, 8.851, 9.54], [5.744, 0.975, 5.532], [8.188, 7.42, 7.213], [7.957, 9.652, 1.968], [4.882, 8.654, 6.856], [5.648, 6.129, 6.084], [7.259, 6.641, 2.946], [1.87, 5.926, 3.532], [0.734, 7.896, 6.205], [9.751, 9.736, 8.39], [5.708, 6.878, 8.517], [3.841, 1.308, 2.733], [6.158, 2.44, 2.834], [5.035, 2.389, 0.586], [7.89, 0.704, 7.022], [0.511, 9.072, 0.952], [4.685, 3.684, 5.674], [3.195, 6.352, 1.235], [8.844, 3.485, 6.983]], "Si": [[0.504, 6.734, 3.354], [0.242, 1.864, 4.443], [7.503, 3.072, 3.459], [5.738, 1.806, 9.113], [0.62, 3.786, 6.587], [8.034, 3.543, 8.463], [9.64, 7.687, 0.421], [7.997, 5.46, 3.7], [9.173, 4.804, 1.07], [4.683, 2.532, 2.16], [2.659, 0.34, 3.285], [4.686, 9.51, 5.347], [5.453, 4.934, 4.995], [8.967, 7.567, 5.707], [4.821, 6.95, 7.179], [6.908, 8.969, 0.912]]}}, "structure_relaxed_by_dft": {"cubic_cell_side_angstrom": 9.84, "positions_angstrom": {"Al": [[9.674, 9.649, 2.51], [5.409, 2.416, 6.645], [1.528, 6.775, 7.421], [0.896, 2.705, 9.533], [5.774, 7.409, 3.156], [3.332, 5.415, 2.789], [9.519, 1.417, 7.473], [2.662, 1.518, 8.055], [4.699, 9.438, 8.487], [1.547, 9.34, 9.262], [7.418, 6.539, 8.719], [1.611, 9.438, 5.955], [7.561, 0.526, 5.288], [3.799, 8.11, 1.219], [1.642, 5.917, 0.529], [8.04, 9.241, 8.275]], "N": [[8.149, 4.969, 9.431], [8.016, 7.968, 9.758], [1.296, 2.638, 7.646], [8.371, 1.817, 4.21], [6.975, 4.366, 4.517], [9.83, 6.433, 1.63], [0.905, 4.254, 0.57], [1.064, 1.072, 3.191], [3.077, 9.835, 4.947], [1.057, 7.244, 9.144], [5.555, 8.214, 1.555], [9.211, 6.224, 4.606], [4.466, 1.413, 7.954], [6.51, 2.946, 8.102], [8.478, 4.206, 2.521], [6.386, 0.135, 9.324]], "O": [[0.448, 8.332, 3.519], [3.829, 3.843, 2.39], [0.96, 5.272, 6.899], [8.162, 8.764, 5.049], [0.762, 3.302, 5.019], [2.257, 9.697, 7.556], [4.747, 5.894, 3.778], [8.974, 2.351, 9.186], [5.472, 8.543, 4.383], [2.824, 8.844, 2.427], [1.942, 1.287, 9.703], [0.379, 0.871, 5.8], [3.262, 6.681, 7.263], [3.422, 8.859, 9.536], [5.751, 0.968, 5.516], [8.171, 7.388, 7.213], [7.963, 9.665, 1.975], [4.875, 8.653, 6.848], [5.65, 6.102, 6.1], [7.249, 6.624, 2.935], [1.873, 5.926, 3.555], [0.71, 7.901, 6.219], [9.74, 9.753, 8.422], [5.693, 6.903, 8.519], [3.864, 1.307, 2.75], [6.166, 2.458, 2.81], [5.026, 2.377, 0.579], [7.902, 0.696, 7.02], [0.506, 9.058, 0.961], [4.678, 3.671, 5.66], [3.193, 6.368, 1.253], [8.842, 3.487, 6.976]], "Si": [[0.512, 6.745, 3.367], [0.238, 1.86, 4.439], [7.501, 3.072, 3.449], [5.733, 1.81, 9.106], [0.613, 3.786, 6.576], [8.051, 3.541, 8.465], [9.64, 7.683, 0.42], [8.001, 5.453, 3.686], [9.193, 4.817, 1.066], [4.685, 2.533, 2.154], [2.668, 0.355, 3.274], [4.686, 9.506, 5.333], [5.453, 4.921, 4.994], [8.947, 7.542, 5.716], [4.815, 6.951, 7.173], [6.905, 8.983, 0.936]]}}, "run_times": ["a learned potential's quench at 7 K/ps in LAMMPS, 4 melts to a run, 4 runs (399 to 401 atoms): 4,269 to 4,838 s each on 4 vCPUs (AMD EPYC).", "a learned potential's quench of 6 small cells in LAMMPS (80 atoms): 270 s on 4 vCPUs (AMD EPYC).", "r²SCAN relaxation, 6 runs (80 to 82 atoms): 17 to 44 s each on 16 vCPUs (Intel Xeon).", "r²SCAN single point, 6 runs (80 to 82 atoms): 6 to 11 s each on 16 vCPUs (AMD EPYC, Intel Xeon).", "HSE06 single point, 6 runs (80 to 82 atoms): 21 to 29 s each on 16 vCPUs (Intel Xeon)."]}